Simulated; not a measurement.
{"formula": "CsYBeF6", "space_group": "P2_1/m", "property": "Bader charges", "method": {"name": "r²SCAN, with Bader's analysis of the density", "program": "our DFT code", "known_error": "In our tests on over 100 crystals, our DFT code's and VASP's mean charges of an element differed by 0.01 e in the median, and by about 0.3 e at most, in perchlorates, where our DFT code's match a calculation with all the electrons."}, "notes": ["Sites are numbered by element in the order of the structure's list, and are given only where an element's atoms differ by 0.05 e or more.", "A Bader charge is not an oxidation state: in a salt it's usually smaller, and in an alloy it also counts how the atoms share the space.", "Our own script averages the atoms' charges, and gives any maximum of the density on a bond between two like atoms of a non-metal or metalloid to those atoms.", "The remaining notes are on the crystal's structure and ground state.", "The gap of a halide in r²SCAN is typically 25 to 35% too narrow, by our tests."], "structure": {"cell": {"a": 6.595, "b": 5.892, "c": 7.535, "beta": 115.39}, "sites": [["Cs", "2e", 0.1084, 0.25, 0.2282], ["Y", "2e", 0.407, 0.25, 0.8237], ["Be", "2e", 0.7654, 0.25, 0.5298], ["F", "2e", 0.0164, 0.25, 0.6814], ["F", "2e", 0.624, 0.25, 0.6494], ["F", "4f", 0.2864, 0.5381, 0.604], ["F", "4f", 0.3163, 0.5003, 0.0073]], "relaxed_in": "r²SCAN", "starting_structure": "a guess, made by putting other elements into another crystal's structure, and relaxing or resizing it with learned potentials"}, "values": {"mean_charges_e": {"Cs": 0.93, "Y": 2.43, "Be": 1.78, "F": -0.86}, "charges_of_unlike_sites_e": {"F1": -0.88, "F2": -0.88, "F3": -0.87, "F4": -0.83}, "mean_basin_volumes_Å3": {"Cs": 32.5, "Y": 11.7, "Be": 1.3, "F": 14.5}}, "ground_state": {"method": "r²SCAN", "program": "our DFT code", "energy_above_hull_meV_per_atom": 0, "magnetic_order": "none"}, "run_times": {"this_property": ["Our DFT code, r²SCAN single point with Bader charges (18 atoms, 150 k-points): 9 s on 16 vCPUs (Intel Xeon)."]}}